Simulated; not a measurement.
{"material": "amorphous Ge₃₆Si₉Se₅₅", "family": "chalcogenide glasses", "design": {"Ge": 36, "As": 0, "Sb": 0, "Si": 9, "Ga": 0, "chalcogens": {"Se": 100}}, "nominal_atomic_percent": {"Ge": 36, "Si": 9, "Se": 55.0}, "method": "One small cell of this glass, which a learned potential quenched from the melt. r²SCAN-D3 in the DFT code relaxed the atoms without spin, in a cell whose volume the potential had set, and HSE06 was run on the result. A gap lies between a cell's highest filled and lowest empty levels at Γ. The gap without tail states leaves about four orbitals per hundred atoms out of each band. The formation energy is from the elements' crystals, with no correction. The quench is many orders of magnitude faster than any real melt's, and the glass has no hydrogen or pores, so a deposited film may be denser or lighter. This composition may crystallise or unmix when it is really melted. In tests r²SCAN-D3 lowered the potential's resting cells by 20 to 75 meV/atom, so the potential's structures are approximate.", "check_against_measurements": "None of these values has been checked against measurements.", "atoms_in_the_cell": {"Ge": 28, "Se": 43, "Si": 7}, "shows_crystalline_order": false, "formation_energy_ev_per_atom": -0.208, "r2scan_gap_ev": 1.133, "r2scan_gap_without_tail_states_ev": 1.836, "hse06_gap_ev": 1.487, "hse06_gap_without_tail_states_ev": 2.245, "relaxation": {"converged": true, "steps": 17, "energy_change_ev": -2.332, "largest_force_left_ev_per_angstrom": 0.047}, "structure_from_the_learned_potential": {"cubic_cell_side_angstrom": 12.973, "positions_angstrom": {"Ge": [[6.864, 3.578, 1.121], [4.168, 8.252, 9.352], [10.019, 0.784, 7.423], [2.585, 6.205, 8.779], [8.404, 0.71, 3.215], [11.4, 8.474, 3.724], [2.834, 11.886, 3.777], [9.513, 4.586, 11.148], [0.251, 8.645, 10.026], [6.283, 3.691, 3.575], [0.024, 3.398, 6.326], [5.185, 2.648, 12.536], [2.938, 4.152, 5.886], [6.337, 5.809, 11.119], [2.491, 12.185, 0.13], [11.795, 0.09, 12.774], [1.261, 3.605, 0.674], [5.933, 6.272, 6.81], [11.864, 6.879, 6.263], [0.243, 9.892, 2.197], [1.693, 1.964, 10.754], [9.644, 2.53, 4.539], [3.403, 11.184, 8.398], [8.847, 7.875, 9.723], [9.66, 10.756, 10.674], [1.605, 6.263, 0.853], [6.228, 2.076, 5.611], [12.804, 5.073, 9.997]], "Se": [[4.505, 4.31, 10.949], [0.885, 7.789, 7.77], [6.175, 0.815, 11.342], [3.88, 4.314, 3.352], [10.501, 12.469, 2.745], [0.893, 12.343, 2.119], [5.678, 8.081, 11.227], [7.86, 5.579, 0.052], [2.104, 9.372, 3.946], [8.771, 2.033, 0.978], [3.834, 7.164, 5.667], [0.488, 1.865, 8.366], [11.287, 10.422, 12.759], [8.433, 2.756, 6.63], [2.711, 1.67, 5.342], [5.162, 9.801, 7.755], [4.897, 7.61, 1.874], [1.823, 9.124, 0.4], [10.042, 4.811, 3.781], [2.644, 9.972, 10.301], [3.1, 1.824, 0.586], [1.549, 6.568, 11.141], [12.133, 6.227, 1.157], [7.69, 11.29, 0.445], [1.579, 11.546, 6.932], [11.874, 10.248, 5.395], [0.607, 5.96, 4.48], [9.332, 8.169, 7.228], [11.254, 4.759, 7.425], [3.977, 0.486, 8.786], [5.131, 3.842, 7.104], [9.206, 8.993, 2.714], [7.899, 5.431, 9.318], [12.961, 2.801, 2.574], [11.432, 10.909, 8.875], [8.716, 11.864, 6.432], [4.501, 11.272, 1.953], [9.823, 0.38, 10.954], [10.909, 6.66, 10.778], [0.665, 12.65, 11.124], [11.602, 1.398, 5.421], [6.967, 5.944, 4.396], [12.626, 3.164, 11.802]], "Si": [[8.096, 0.368, 12.465], [10.253, 10.27, 6.991], [12.186, 4.893, 3.023], [4.781, 6.387, 3.789], [9.704, 10.801, 1.438], [3.389, 9.296, 2.068], [2.212, 0.731, 7.342]]}}, "structure_relaxed_by_dft": {"cubic_cell_side_angstrom": 12.973, "positions_angstrom": {"Ge": [[6.869, 3.976, 1.481], [4.624, 8.08, 9.228], [10.055, 0.794, 7.437], [2.192, 5.674, 8.99], [8.209, 0.765, 3.03], [11.067, 8.549, 3.573], [2.491, 11.734, 3.991], [9.734, 4.75, 11.183], [0.617, 8.685, 10.186], [6.233, 3.419, 3.937], [0.047, 3.149, 6.192], [5.235, 2.834, 12.89], [2.942, 3.948, 6.001], [6.713, 6.085, 11.358], [2.385, 12.032, 0.19], [11.722, 0.075, 12.702], [1.206, 3.748, 0.39], [5.78, 6.25, 6.977], [11.991, 6.755, 6.291], [0.072, 9.913, 2.238], [1.791, 1.743, 10.584], [9.617, 2.393, 4.452], [3.732, 11.055, 8.34], [9.098, 7.875, 9.565], [9.403, 10.97, 10.459], [1.495, 6.303, 0.739], [6.16, 1.949, 6.057], [12.815, 4.924, 9.557]], "Se": [[4.713, 4.783, 11.573], [1.017, 7.595, 7.865], [6.257, 1.407, 11.198], [3.867, 4.193, 3.532], [10.309, 12.519, 2.577], [0.674, 12.33, 2.107], [6.143, 8.333, 11.155], [8.486, 6.057, 12.91], [1.773, 9.146, 3.966], [8.708, 2.298, 1.025], [3.756, 7.196, 5.751], [0.556, 1.573, 8.208], [10.97, 10.526, 12.58], [8.515, 2.776, 6.592], [2.805, 1.467, 5.232], [5.618, 9.873, 7.74], [4.746, 7.452, 1.961], [1.78, 9.352, 0.486], [10.031, 4.731, 3.815], [3.058, 9.836, 10.25], [2.902, 1.962, 0.399], [2.076, 6.853, 11.251], [11.954, 6.289, 1.045], [7.425, 11.667, 0.312], [1.778, 11.276, 6.991], [11.648, 10.28, 5.33], [0.567, 5.732, 4.443], [9.037, 8.236, 7.111], [11.386, 4.507, 7.605], [4.099, 0.412, 8.652], [5.073, 3.791, 7.386], [8.905, 9.047, 2.42], [8.004, 5.544, 9.361], [12.846, 2.852, 2.19], [11.304, 10.757, 8.852], [8.546, 11.966, 6.615], [4.474, 11.11, 2.529], [9.754, 0.589, 10.88], [11.351, 6.634, 10.517], [0.762, 12.464, 11.192], [11.556, 1.237, 5.303], [6.865, 5.802, 4.584], [12.697, 3.108, 11.396]], "Si": [[8.03, 0.721, 12.387], [10.057, 10.295, 6.971], [12.108, 4.913, 2.867], [4.706, 6.32, 3.951], [9.381, 10.919, 1.292], [3.32, 9.221, 2.276], [2.308, 0.521, 7.223]]}}, "run_times": ["a learned potential's quench at 0.5 K/ps in LAMMPS, 4 melts to a run, 4 runs (400 atoms): 8,137 to 8,272 s each on 4 vCPUs (AMD EPYC).", "a learned potential's quench of 6 small cells in LAMMPS (80 atoms): 290 s on 4 vCPUs (AMD EPYC).", "r²SCAN-D3 relaxation, 6 runs (78 to 80 atoms): 69 to 456 s each on 16 vCPUs (AMD EPYC, Intel Xeon).", "r²SCAN-D3 single point, 6 runs (78 to 80 atoms): 8 to 24 s each on 16 vCPUs (AMD EPYC, Intel Xeon).", "HSE06 single point, 6 runs (78 to 80 atoms): 25 to 59 s each on 16 vCPUs (AMD EPYC, Intel Xeon)."]}